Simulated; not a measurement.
{"series": "Adsorption of AlMe2Cl on bare HfO₂, beyond DFT", "what_changes": "its form and face", "about": "These values are gathered from the members' own records, and the series may have further members that aren't given here. A pair of members is compared in the methods that have both. The methods disagree on it if two put it in opposite orders, each by more than any stated margin, and it's otherwise too close to tell if one is within that margin. Signs are counted likewise. A percentage is null where the mean size is within the margin. Agreement between methods doesn't show that they're right.", "quantities": [{"quantity": "adsorption energy, in eV", "methods_and_checks": ["Plane-wave PAW DFT, with one adsorbate in a periodic slab's cell. A learned potential proposed the poses, r²SCAN+rVV10 relaxed the best, and the other functionals took its lowest structure, which they relaxed again on metals and left as it was elsewhere, so another form may be lower in them. Each value is for the lowest structure found in which the adsorbate stays whole, counted from the clean slab and the free adsorbate, and is negative for binding. A member that reacted in every start, or in effect in its lowest structure, is missing. Reactions weren't searched for and no barrier was calculated, so a member with no remark on a lower product may be only metastable too. Members can also differ in their cell, as each one's coverage shows, and unlike surfaces in their slab's thickness and in how fully they're ended. The methods beyond DFT are single points on r²SCAN+rVV10's structures. The RPA takes the whole slab and PBEsol's orbitals, and rSE adds renormalised single excitations. A CCSD(T)-corrected value is RPA+rSE's on the slab, or failing that r²SCAN+rVV10's, plus CCSD(T)'s difference from it on a capped cluster."], "members": [{"member": "bare monoclinic HfO₂(-111)", "note": "0.8 per nm²; Al bonded to the surface's O at 1.76 Å; counted from the monomer, though its vapour can be largely dimers; in r²SCAN+rVV10 its class is unchecked against measurements; in RPA+rSE its class is unchecked against measurements", "RPA+rSE": -2.83, "RPA": -2.68, "r²SCAN+rVV10": -2.94, "rev-vdW-DF2": -2.51, "RPBE-D3": -2.32, "HSE06-D3": -3.08, "ωB97M-V": -3.0}, {"member": "bare monoclinic HfO₂(001)", "note": "0.9 per nm²; Cl bonded to the surface's Hf at 2.46 Å, with 1 Hf–O bond of the slab opened; counted from a metastable form of the clean slab; counted from the monomer, though its vapour can be largely dimers; in r²SCAN+rVV10 its class is unchecked against measurements; in RPA+rSE its class is unchecked against measurements", "RPA+rSE": -3.22, "RPA": -3.19, "r²SCAN+rVV10": -3.39, "rev-vdW-DF2": -2.9, "RPBE-D3": -2.68, "HSE06-D3": -3.56, "ωB97M-V": -3.39}], "agreement": {"margin": 0.05, "all methods": {"on_each_member's_sign": {"agree": 2, "disagree": 0}, "on_each_pair's_order": {"agree": 1, "disagree": 0}}, "RPA against RPA+rSE": {"on_each_member's_sign": {"agree": 2, "disagree": 0}, "on_each_pair's_order": {"agree": 1, "disagree": 0}, "mean_difference": 0.09, "mean_absolute_difference_as_percent_of_the_mean_size": 3.0, "mean_absolute_difference_in_changes_between_members_as_percent_of_their_mean_size": 30.8}, "r²SCAN+rVV10 against RPA+rSE": {"on_each_member's_sign": {"agree": 2, "disagree": 0}, "on_each_pair's_order": {"agree": 1, "disagree": 0}, "mean_difference": -0.14, "mean_absolute_difference_as_percent_of_the_mean_size": 4.6, "mean_absolute_difference_in_changes_between_members_as_percent_of_their_mean_size": 15.4}, "rev-vdW-DF2 against RPA+rSE": {"on_each_member's_sign": {"agree": 2, "disagree": 0}, "on_each_pair's_order": {"agree": 1, "disagree": 0}, "mean_difference": 0.32, "mean_absolute_difference_as_percent_of_the_mean_size": 10.6, "mean_absolute_difference_in_changes_between_members_as_percent_of_their_mean_size": 0.0}, "RPBE-D3 against RPA+rSE": {"on_each_member's_sign": {"agree": 2, "disagree": 0}, "on_each_pair's_order": {"agree": 1, "disagree": 0}, "mean_difference": 0.525, "mean_absolute_difference_as_percent_of_the_mean_size": 17.4, "mean_absolute_difference_in_changes_between_members_as_percent_of_their_mean_size": 7.7}, "HSE06-D3 against RPA+rSE": {"on_each_member's_sign": {"agree": 2, "disagree": 0}, "on_each_pair's_order": {"agree": 1, "disagree": 0}, "mean_difference": -0.295, "mean_absolute_difference_as_percent_of_the_mean_size": 9.8, "mean_absolute_difference_in_changes_between_members_as_percent_of_their_mean_size": 23.1}, "ωB97M-V against RPA+rSE": {"on_each_member's_sign": {"agree": 2, "disagree": 0}, "on_each_pair's_order": {"agree": 1, "disagree": 0}, "mean_difference": -0.17, "mean_absolute_difference_as_percent_of_the_mean_size": 5.6, "mean_absolute_difference_in_changes_between_members_as_percent_of_their_mean_size": 0.0}}}]}